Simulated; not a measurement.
{"material": "amorphous Sb₁₀Si₆S₈₄", "family": "chalcogenide glasses", "design": {"Ge": 0, "As": 0, "Sb": 10, "Si": 6, "Ga": 0, "chalcogens": {"S": 100}}, "nominal_atomic_percent": {"Sb": 10, "Si": 6, "S": 84.0}, "method": "One small cell of this glass. Two learned potentials were used, both NEPs fitted to r²SCAN-D3. The second is the first, fitted further with 1,739 structures of Sb with S, Se or Te. The second quenched this cell from the melt, at the density of its own larger glasses. The first's quench, which is also among the runs, only gave the glass's own record its density. r²SCAN-D3 in the DFT code relaxed the atoms without spin, with the volume held, and HSE06 was run on the result. A gap lies between a cell's highest filled and lowest empty levels at Γ. The gap without tail states leaves about four orbitals per hundred atoms out of each band. The formation energy is from the elements' crystals, with no correction. The quench is many orders of magnitude faster than any real melt's, and the glass has no hydrogen or pores, so a deposited film may be denser or lighter. This composition may crystallise or unmix when it is really melted. The potentials' structures are approximate, which can leave the gaps a little too narrow, and the second's haven't been compared with measurements. No glass with Sb and without Ge was compared with measurements.", "check_against_measurements": "None of these values has been checked against measurements.", "atoms_in_the_cell": {"S": 68, "Sb": 8, "Si": 5}, "shows_crystalline_order": false, "formation_energy_ev_per_atom": -0.119, "r2scan_gap_ev": null, "r2scan_gap_without_tail_states_ev": 2.343, "hse06_gap_ev": null, "hse06_gap_without_tail_states_ev": 3.028, "relaxation": {"converged": true, "largest_force_left_ev_per_angstrom": 0.042}, "structure_from_the_learned_potential": {"cubic_cell_side_angstrom": 13.198, "positions_angstrom": {"S": [[10.633, 2.927, 4.766], [11.993, 1.457, 4.561], [12.517, 13.061, 9.699], [3.227, 7.184, 9.496], [3.513, 11.149, 10.285], [7.638, 4.955, 7.042], [11.121, 11.143, 0.609], [7.255, 10.566, 10.928], [1.793, 6.221, 2.276], [8.031, 2.678, 1.984], [11.754, 12.54, 1.896], [12.352, 6.615, 4.658], [1.4, 8.171, 2.708], [11.08, 6.67, 1.487], [8.841, 7.731, 8.721], [11.884, 4.494, 9.395], [7.029, 12.827, 2.377], [2.446, 12.338, 1.465], [12.649, 9.727, 0.531], [8.327, 4.159, 8.813], [1.848, 6.755, 8.05], [12.042, 7.912, 9.192], [12.038, 7.886, 11.233], [1.964, 4.859, 7.553], [12.889, 0.734, 0.823], [13.175, 9.557, 11.782], [1.155, 12.865, 13.146], [11.491, 4.645, 1.907], [1.407, 11.97, 5.079], [3.338, 0.882, 2.052], [7.05, 5.732, 1.11], [7.238, 10.976, 7.29], [2.304, 6.832, 11.334], [3.385, 5.36, 12.239], [4.773, 2.922, 7.52], [5.909, 4.01, 4.416], [5.029, 7.041, 6.052], [6.45, 8.764, 3.211], [10.834, 12.08, 10.385], [1.692, 1.441, 6.868], [6.509, 6.266, 10.958], [5.12, 2.817, 13.156], [6.825, 13.022, 0.336], [3.572, 0.009, 10.338], [3.799, 5.969, 2.69], [2.102, 1.832, 3.402], [9.208, 12.81, 9.396], [10.45, 8.993, 8.584], [7.582, 1.514, 6.312], [13.107, 4.411, 12.344], [4.187, 10.549, 8.496], [3.896, 8.605, 5.394], [9.082, 11.779, 7.591], [4.597, 0.293, 4.958], [5.124, 9.864, 4.304], [8.579, 0.849, 2.795], [0.309, 8.292, 4.466], [10.123, 9.224, 3.681], [7.217, 9.337, 12.56], [8.893, 6.203, 4.205], [11.346, 3.818, 0.094], [11.212, 4.079, 6.348], [11.579, 0.17, 6.166], [9.043, 8.419, 12.612], [13.045, 3.318, 10.644], [5.582, 0.465, 10.429], [8.078, 2.522, 11.728], [0.244, 11.723, 8.417]], "Sb": [[5.512, 0.543, 7.264], [3.799, 5.056, 5.045], [8.188, 8.404, 4.977], [8.527, 5.983, 12.35], [5.287, 6.886, 13.048], [6.552, 9.173, 9.013], [10.433, 2.821, 8.323], [5.848, 2.985, 10.821]], "Si": [[10.611, 7.188, 3.498], [2.533, 0.582, 5.106], [0.423, 12.938, 6.685], [7.025, 1.942, 0.284], [6.485, 3.305, 6.309]]}}, "structure_relaxed_by_dft": {"cubic_cell_side_angstrom": 13.198, "positions_angstrom": {"S": [[10.058, 2.979, 5.316], [11.221, 1.659, 4.296], [12.463, 12.86, 8.961], [2.907, 8.211, 12.74], [3.099, 11.61, 10.905], [7.776, 4.706, 7.356], [10.395, 11.21, 0.142], [8.702, 9.642, 10.682], [1.967, 6.062, 2.493], [7.927, 1.92, 2.283], [11.002, 13.081, 0.758], [12.186, 6.85, 4.976], [1.102, 7.907, 2.588], [11.191, 6.64, 1.673], [9.549, 7.692, 7.653], [11.883, 4.705, 9.908], [7.042, 12.082, 2.255], [1.374, 12.925, 0.723], [12.116, 10.051, 0.329], [8.388, 3.815, 9.104], [4.358, 8.739, 10.047], [12.578, 8.171, 8.975], [12.371, 8.031, 10.989], [3.597, 7.002, 9.63], [11.795, 0.904, 12.397], [13.026, 9.92, 11.73], [0.561, 0.149, 12.12], [12.0, 4.806, 2.39], [1.377, 12.107, 4.392], [2.436, 1.355, 1.42], [7.098, 4.878, 1.257], [6.891, 10.441, 7.711], [2.52, 6.534, 11.875], [3.736, 4.956, 12.602], [4.578, 3.006, 7.602], [6.084, 4.277, 4.648], [5.118, 7.527, 6.213], [6.294, 8.676, 2.896], [10.684, 12.106, 9.62], [1.188, 1.54, 6.322], [6.941, 5.877, 11.204], [5.27, 1.99, 13.18], [7.377, 12.36, 0.218], [3.711, 0.149, 10.013], [3.984, 6.332, 2.853], [1.356, 2.18, 2.982], [9.145, 12.816, 8.44], [10.991, 9.109, 8.052], [7.172, 1.358, 6.275], [0.096, 4.193, 12.885], [2.903, 10.201, 9.439], [3.974, 8.971, 5.342], [8.59, 11.375, 7.056], [4.262, 1.013, 4.429], [5.236, 10.018, 4.018], [8.519, 0.037, 3.014], [0.454, 8.242, 4.514], [10.126, 9.393, 3.557], [7.599, 9.099, 12.337], [8.872, 6.318, 4.279], [11.668, 3.451, 0.956], [11.219, 3.986, 6.695], [11.272, 13.105, 5.427], [8.815, 7.975, 0.32], [0.048, 3.538, 11.011], [5.789, 0.2, 9.913], [8.331, 2.014, 11.816], [0.174, 11.558, 7.601]], "Sb": [[4.877, 0.639, 6.829], [4.034, 5.483, 5.137], [8.027, 8.595, 4.69], [8.787, 5.529, 12.778], [5.637, 6.446, 0.066], [7.531, 8.339, 8.964], [10.692, 2.857, 8.8], [6.09, 2.541, 10.911]], "Si": [[10.584, 7.35, 3.617], [2.17, 0.909, 4.509], [0.146, 12.906, 5.938], [7.239, 1.303, 0.322], [6.389, 3.305, 6.51]]}}, "notes_on_the_results": {"why_null": "Values of r2scan_gap_ev and hse06_gap_ev that aren't known to be sound are left out."}, "run_times": ["the first learned potential's quench at 0.5 K/ps in LAMMPS, 4 melts to a run, 4 runs (400 atoms): 4,806 to 5,926 s each on 4 vCPUs (AMD EPYC).", "the second learned potential's quench at 0.5 K/ps in LAMMPS, 16 melts to a run: 6,597 s on 16 vCPUs (AMD EPYC).", "the second learned potential's quench of small cells in LAMMPS, 6 cells to a run: 125 s on 8 vCPUs (Intel Xeon).", "r²SCAN-D3 relaxation of the atoms in the DFT code, 6 cells to a run: 277 s on 16 vCPUs (AMD EPYC).", "HSE06 single point, 6 cells to a run: 235 s on 16 vCPUs (Intel Xeon).", "r²SCAN-D3 single point, 6 cells to a run: 40 s on 16 vCPUs (Intel Xeon)."]}